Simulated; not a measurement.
{"formula": "ZnSb2", "space_group": "P2_1/c", "property": "Seebeck coefficient against doping and temperature", "of": {"carriers": "holes"}, "method": {"name": "Boltzmann equation at a constant relaxation time, on r²SCAN's bands with spin–orbit coupling and without rVV10", "program": "The DFT code and BoltzTraP2 26.3.1", "known_error": "In our tests on 18 doped crystals with gaps under 1 eV in r²SCAN, it missed 76 measured coefficients by 24 μV/K in the median, and nine in ten by under 100. Our checks add no k-points between the lines that a note describes, so a value can occasionally be off by several times what they show, above all where many bands cross near an edge, as in a supercell."}, "notes": ["Each mass is that of one parabolic band with as many holes and the same conductivity or Seebeck coefficient. Those are of the holes alone, and count the undoped crystal's own among them.", "While one sign of carrier conducts, the coefficient depends on how the relaxation time changes with energy, and not on its length. The second set of values has scattering in proportion to the density of states, which in doped crystals missed measurements by more, nearly always falling short, and sometimes had the wrong sign.", "The highest power factor is sought among the dopings of 10¹⁷ to 10²¹ per cm³ that give the coefficient the carriers' own sign, and leave the Fermi level within 0.5 eV of the gap.", "Doping only moves the Fermi level in the static crystal's bands, which is crude at 10²¹ per cm³. Phonon drag and polarons are left out, and whether the crystal can be so doped or so heated isn't calculated.", "The remaining notes are on the crystal's structure and ground state.", "Without spin–orbit coupling, a narrow gap in r²SCAN+rVV10 of a compound of Sb, Te, Hg or Tl can be too wide as well as too narrow."], "caution": "Some of these results are doubtful; see the notes after them.", "values": {"net_doping_per_cm3": [1e+18, 1e+19, 1e+20, 1e+21], "seebeck_coefficient_microvolt_per_K": {"300 K": [446, 251, 79, 18], "600 K": [470, 325, 140, 37], "900 K": [93, 315, 186, 58]}, "seebeck_coefficient_with_scattering_by_density_of_states_microvolt_per_K": {"300 K": [396, 210, 50, -30], "600 K": [395, 281, 96, -29], "900 K": [82, 266, 131, -17]}, "seebeck_coefficient_by_axis_microvolt_per_K": {"best conducting": {"300 K": [446, 250, 78, 18], "600 K": [475, 323, 138, 38], "900 K": [106, 316, 183, 58]}, "second": {"300 K": [444, 249, 80, 2], "600 K": [473, 326, 142, 15], "900 K": [141, 323, 184, 39]}, "third": {"300 K": [473, 282, 114, 55], "600 K": [324, 378, 196, 81], "900 K": [-205, 249, 255, 107]}}, "conductivity_over_relaxation_time_1e18_per_ohm_m_s": {"300 K": [0.12, 1.1, 9.7, 40], "600 K": [0.1, 0.96, 8.4, 38], "900 K": [0.42, 0.89, 7.1, 36]}, "conductivity_over_relaxation_time_by_axis_1e18_per_ohm_m_s": {"best conducting": {"300 K": [0.27, 2.7, 23, 87], "600 K": [0.24, 2.2, 20, 84], "900 K": [0.95, 2.0, 16, 79]}, "second": {"300 K": [0.069, 0.67, 5.7, 24], "600 K": [0.062, 0.57, 5.0, 21], "900 K": [0.24, 0.52, 4.2, 19]}, "third": {"300 K": [0.0058, 0.058, 0.68, 9.3], "600 K": [0.0086, 0.068, 0.74, 8.9], "900 K": [0.082, 0.098, 0.78, 8.4]}}, "undoped_seebeck_coefficient_microvolt_per_K": {"300 K": -34, "600 K": 29, "900 K": 21}, "undoped_seebeck_coefficient_with_scattering_by_density_of_states_microvolt_per_K": {"300 K": -630, "600 K": -107, "900 K": 26}, "undoped_seebeck_coefficient_by_axis_microvolt_per_K": {"best conducting": {"300 K": 115, "600 K": 70, "900 K": 35}, "second": {"300 K": -116, "600 K": 55, "900 K": 76}, "third": {"300 K": -878, "600 K": -433, "900 K": -264}}, "undoped_conductivity_over_relaxation_time_1e18_per_ohm_m_s": {"300 K": 7.6e-05, "600 K": 0.04, "900 K": 0.41}, "undoped_conductivity_over_relaxation_time_by_axis_1e18_per_ohm_m_s": {"best conducting": {"300 K": 0.00015, "600 K": 0.086, "900 K": 0.91}, "second": {"300 K": 5e-05, "600 K": 0.023, "900 K": 0.23}, "third": {"300 K": 2.2e-05, "600 K": 0.0091, "900 K": 0.088}}, "undoped_carriers_of_each_sign_per_cm3": {"300 K": 310000000000000.0, "600 K": 2.2e+17, "900 K": 2.8e+18}, "fermi_level_below_the_valence_band_top_eV": {"300 K": [-0.07, 0.0, 0.1, 0.39], "600 K": [-0.19, -0.07, 0.08, 0.38], "900 K": [-0.25, -0.16, 0.04, 0.36]}, "conductivity_mass_in_electron_masses": {"300 K": [0.24, 0.25, 0.29, 0.71], "600 K": [0.29, 0.3, 0.33, 0.74], "900 K": [0.36, 0.36, 0.4, 0.79]}, "seebeck_mass_in_electron_masses": {"300 K": [0.69, 0.68, 0.59, 0.59], "600 K": [0.63, 0.62, 0.6, 0.62], "900 K": [0.62, 0.62, 0.61, 0.66]}, "highest_power_factor_over_relaxation_time_1e10_W_per_m_K2_s": {"300 K": 8.6, "600 K": 17, "900 K": 25}, "doping_at_that_power_factor_per_cm3": {"300 K": 3e+19, "600 K": 7e+19, "900 K": 1e+20}, "seebeck_coefficient_at_that_power_factor_microvolt_per_K": {"300 K": 164, "600 K": 168, "900 K": 169}, "gap_of_these_bands_eV": 0.52}, "structure": {"cell": {"a": 10.102, "b": 8.443, "c": 8.788, "beta": 102.55}, "sites": [["Zn", "4e", 0.0888, 0.2488, 0.397], ["Zn", "4e", 0.3857, 0.5993, 0.7217], ["Sb", "4e", 0.0509, 0.7461, 0.3879], ["Sb", "4e", 0.241, 0.5065, 0.9247], ["Sb", "4e", 0.2441, 0.5024, 0.4458], ["Sb", "4e", 0.398, 0.5849, 0.2235]], "relaxed_in": "r²SCAN+rVV10", "starting_structure": "a guess, made by putting other elements into another crystal's structure, and relaxing or resizing it with learned potentials"}, "ground_state": {"method": "r²SCAN+rVV10", "program": "dft", "energy_above_hull_meV_per_atom": 0, "magnetic_order": "none"}, "notes_on_the_results": {"notes": ["The undoped crystal's own electrons and holes change the coefficient by 10 μV/K or more up to 10¹⁸ per cm³ at 600 K and up to 10¹⁹ at 900 K, and the second set's often at heavier doping and lower temperature too. Those values hang on the gap, and on giving electrons and holes the same relaxation time. r²SCAN usually makes a gap too narrow. HSE06 gives these bands a gap of 0.80 eV.", "The bands have a gap of 0.52 eV, against a gap of 0.57 eV without spin–orbit coupling.", "Within 0.3 eV of their top, the valence bands have maxima at Γ (one valley).", "The sums count the calculated bands' states within 1.2 eV of the band edges, with BoltzTraP2's limit on the Fermi function's argument (fd._FD_XMAX) set to 60. For the second set, our script finds the mean squared velocity at each energy in bins of 0.005 meV, on up to eight randomly shifted k-meshes.", "BoltzTraP2 interpolated the bands from 1,069 k-points that symmetry leaves distinct, and misses further points near the edges by about 1 meV. The crystal's lattice planes lie up to 9.9 Å apart, so each k-point near a band edge was put on a line of 16 across the zone, at right angles to those planes. As a check, the sums were repeated with lines of half as many, and with a Fourier series that is smoother from one line to the next, each time with other random shifts. That changes the given tables of Seebeck coefficients and conductivities by 4% or less, with a coefficient's size taken as at least 86 μV/K and at most 500.", "The undoped values hang on the gap, and the coefficient above all on the assumption that electrons and holes have the same relaxation time. At 600 K the two sets disagree even in its sign, so the bands alone don't settle it. At 300 K they hold only for a perfect crystal, since a real one's defects can outnumber so few carriers.", "The values without an axis are for grains of all orientations side by side. In so low a symmetry the axes are the conductivity's principal ones, which are found anew at each doping and temperature. It can conduct under 5% as well along the third as it does at best, so the coefficient there is of little use, and a few carriers of the other sign can set it."]}, "run_times": {"this_property": ["r²SCAN single point (24 atoms, 18 k-points): 25 s on 4 vCPUs (AMD EPYC).", "r²SCAN single point (24 atoms, 60 k-points): 13 s on 16 vCPUs (AMD EPYC).", "r²SCAN single point with band energies, 3 runs (24 atoms, 36 k-points): from 15 s (bands at 8 k-points) to 45 s (bands at 76 k-points) on 16 vCPUs (AMD EPYC), summing to 91 s.", "r²SCAN+SOC single point with band energies, 5 runs (24 atoms, 30 k-points): from 38 s (bands at 22 k-points) to 2.6 min (bands at 80 k-points) on 16 vCPUs (AMD EPYC), summing to 8.9 min.", "r²SCAN+SOC single point with band energies, 7 runs (24 atoms, 30 k-points): from 3.3 min to 9.7 min (both of those: bands at 115 k-points) on 16 vCPUs (Intel Xeon), summing to 46 min.", "BoltzTraP2, band interpolation and Boltzmann transport, 3 runs (24 atoms, 16 bands): from 16 s to 32 s (both of those: 1,069 irreducible k-points) on 4 vCPUs (AMD EPYC), summing to 68 s.", "BoltzTraP2, band interpolation and search for valleys (24 atoms, 16 bands, 272 irreducible k-points): 5 s on 4 vCPUs (AMD EPYC).", "Together these used 15 vCPU-hours."]}}